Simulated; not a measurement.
{"film": "amorphous InGaZnO₄ of low density (5.24 g/cm³)", "defect": "one added Cl", "series": "Added Cl atoms in amorphous InGaZnO₄ of low density (5.24 g/cm³), from site to site", "method": "Plane-wave PAW DFT in our DFT code, at the one k-point (¼, ¼, ¼) and at the film's own fixed lattice. r²SCAN found the structures, with the middle of a smooth cutoff at 330 eV in the searches and then at 540 eV. HSE06, DD-PBE0 and HISS are single points at those structures, at 510 eV. DD-PBE0 has 1/ε∞ = 0.307 of exact exchange, by the film's calculated ε∞, and HISS is a double range-separated hybrid. An even number of electrons was relaxed without spin, and then tested for a lower magnetic state in r²SCAN, but not in the hybrids. \"HSE06, relaxed\" is no single point, but has each structure converged again in HSE06. At each charge DFT relaxed starting structures about the site. Where a first round of those gave a form of the wanted sort, with an even number of electrons, a learned potential proposed more. The lowest form of that sort was taken, which needn't be the lowest in the cell. Where hops were searched, it then settled, step by step, into any lower minimum that it reaches with its charge kept, either over less than 0.2 eV or, if that minimum is no hop away, by a way no higher than its lowest hop. The film wasn't annealed about it. Only the ion Cl⁻ was searched, between the film's atoms or in the place of an O that it pushes out. The first starts lay within about 3.5 Å of the chosen O, and were followed wherever they relaxed to. A hop moves the defect by over 1.5 Å, or changes which anions are bonded to each other. It keeps its charge all the way, and in r²SCAN has a barrier back of at least 0.15 eV. Ways on which the charge leaves for a band weren't aimed at, and don't count. A move of under 2.5 Å counts only if the ion both loses a metal and gains one. Changing places with an O was hardly searched. A hop may only cross the void that it's in, and leaving that can take several times as much, so the lowest doesn't show how mobile it is. A hop's barrier is r²SCAN's highest saddle over the start, with no zero-point energy or correction for images. Where it has several, those within 0.1 eV of that one were tested too, and some lower ones, as where its prefactor is large. Its rate adds the waiting time over any of them that lengthens the wait by a quarter or more in some method. An untested one may still be the slowest. A rate is along that one way, and counts no time in any minimum but the start. A hop's end may fall further. A single hop may be undone, so these aren't the activation energies of diffusion. Climbing-image nudged elastic bands (NEBs) ran towards the likeliest neighbouring minima. A saddle was sought at each hump, and any that converged was relaxed down both sides, until saddles, or NEBs with no hump, joined the two ends, or a few rounds had run. The lowest hops found are given, with each sort of end in turn. Rates are from harmonic transition-state theory with quantum modes and no thermal expansion, times Skodje and Truhlar's tunnelling factor for a parabolic barrier. A prefactor is one saddle's rate divided by exp(−barrier/kT), so it includes the zero-point energy, which the barrier leaves out. Every method's rate has r²SCAN's prefactor, in which any other mode within 15 cm⁻¹ of zero counts as 15. The modes are the whole cell's, at the lower cutoff. Structures and charges are r²SCAN's. A way that was still unjoined after a few rounds of NEBs was dropped, unless those put it under every joined hop, in which case more were run. In, Ga and Zn count as bonded to O, F or N within 2.65, 2.35 and 2.5 Å, and to Cl within 0.35 more. Two anions are bonded within 2.1 Å, or 2.3 with Cl. A metal's count of O leaves out an added O₂. Its bond to O is broken or made if it passes that length by 0.15 Å on both sides.", "film's_making": "The film is modelled by 8 cubic, periodic and stoichiometric cells of 168 atoms, with no surface and no hydrogen of their own. A learned potential cooled each from a melt, at 10 K/ps from 1,900 to 700 K, in a swollen box that it then released, which left it less dense, with wider voids. r²SCAN relaxed the cells to zero pressure, though a cube keeps a shear stress of about 1 GPa, and aged them: it put a vacancy (neutral, and +2) or a proton at each O, or a hydride beside each metal atom, relaxed, undid that and relaxed again, and kept any form that was over 0.04 eV lower with no O–O or metal–metal bond. A wider search can still find lower ones. A sputtered or ALD film isn't made so, and its structure may differ.", "known_errors": "At 14 sites of seven such defects in two compositions, r²SCAN's search was repeated with about twice the starts and paths. Two, of F and Cl in an O's place, found lower starts and hadn't ended. Of the others' 14 lowest barriers, eight stayed within 0.05 eV, and six fell, by 3 to 23%, so a lower hop is often missed. Converged again in cells four times as large, in r²SCAN at the lower cutoff, 13 barriers moved by 0.06 eV (root mean square; 4% of their mean), and one of them by about 20%. Another, which moves 26 atoms, didn't converge there. At the same structures, 94 r²SCAN barriers, none of them O₂'s, differed in VASP by 0.05 eV (root mean square; 4% of their mean), and the oxide ion's by 9%. Against the RPA at the same structures, 131 barriers of F, Cl, N₂ and the oxide ion differed by 8% in r²SCAN, 4% in HSE06, 5% in DD-PBE0 and 14% in HISS (root mean squares, over their mean of 1.3 eV). These defects' prefactors weren't tested, and nor was the harmonic approximation.", "lab_check": "We know of no measured barrier or rate that is surely this defect's, so these values are unchecked.", "cell": {"atoms": "In24 Ga24 Zn24 O96", "side_Å": 13.19, "film's_density_g/cm³": 5.24}, "site": "cell 5, site 151, an O that was chosen at random, apart from its cell's others", "charges": [{"charge": "−1", "start": {"it_is": "a chloride ion", "its_anions": [{"atom": "Cl", "its_metals_(and_how_many_O_each_has)": "In at 2.60 Å (5 O)", "Bader_charge_e": -0.71}]}, "search": "42 relaxations at neighbouring places, 26 NEBs and 28 saddles, some of which may be the same", "hops": [{"hop": "Cl moves to another place", "its_move_Å": 3.33, "its_metals": {"kept": "none", "lost": "In", "gained": "In"}, "saddles_on_the_way": 1, "film's_change": {"furthest_move": "Cl by 3.33 Å", "move_over_0.5_Å": "1 Cl and 1 O", "bonds_made": "1 In–O"}, "saddle": {"its_unstable_mode_moves_most": "Cl", "its_anions": [{"atom": "Cl", "its_metals_(and_how_many_O_each_has)": "In at 2.51 Å (4 O)", "Bader_charge_e": -0.71}], "atoms_within_3.5_Å_of_the_moving_Cl_xyz": "Cl 0.00 0.00 0.00; In -0.14 0.10 2.50; O 1.73 -1.11 -2.06; O -1.75 1.32 2.06; O 1.45 -2.76 0.80; Ga 1.56 -2.63 -1.08; O -2.92 1.17 -0.95; Ga -3.04 1.01 0.84; O 1.88 -0.39 2.73; O -1.14 -1.78 2.63; In 0.54 0.04 -3.37; In 3.06 0.36 -1.50; O 1.71 1.56 -2.56", "imaginary_wavenumber_cm⁻¹": 51}, "end": {"it_is": "a chloride ion", "its_anions": [{"atom": "Cl", "its_metals_(and_how_many_O_each_has)": "In at 2.43 Å (4 O)", "Bader_charge_e": -0.67}]}, "end_over_the_start_eV": {"r²SCAN": 0.31, "HSE06": 0.3, "DD-PBE0": 0.28, "HISS": 0.26, "HSE06, relaxed": 0.31}, "barrier_eV": {"r²SCAN": 0.48, "HSE06": 0.5, "DD-PBE0": 0.52, "HISS": 0.55, "HSE06, relaxed": 0.51}, "barrier's_range_across_methods": {"eV": 0.07, "percent_of_their_mean": 14}, "zero-point_change_eV": -0.01, "rates": {"100 °C": {"prefactor_THz": 11.0, "log10_of_the_rate_per_second": {"r²SCAN": 6.5, "HSE06": 6.3, "DD-PBE0": 6.0, "HISS": 5.5, "HSE06, relaxed": 6.2}, "range_in_decades": 0.9}, "250 °C": {"prefactor_THz": 11.0, "log10_of_the_rate_per_second": {"r²SCAN": 8.4, "HSE06": 8.2, "DD-PBE0": 8.0, "HISS": 7.7, "HSE06, relaxed": 8.2}, "range_in_decades": 0.7}, "400 °C": {"prefactor_THz": 11.0, "log10_of_the_rate_per_second": {"r²SCAN": 9.4, "HSE06": 9.3, "DD-PBE0": 9.1, "HISS": 8.9, "HSE06, relaxed": 9.2}, "range_in_decades": 0.5}}}, {"hop": "Cl moves to another place", "its_move_Å": 1.66, "its_metals": {"kept": "none", "lost": "In", "gained": "In3"}, "saddles_on_the_way": 1, "film's_change": {"furthest_move": "O by 1.70 Å", "move_over_0.5_Å": "4 O, 1 Cl, 1 In and 1 Ga", "bonds_broken": "2 In–O and 1 Ga–O", "bonds_made": "2 In–O and 2 Ga–O"}, "saddle": {"its_unstable_mode_moves_most": "O", "its_anions": [{"atom": "Cl", "its_metals_(and_how_many_O_each_has)": "In at 2.58 Å (3 O)", "Bader_charge_e": -0.68}], "moving_O's_metals": "Ga at 1.93 Å (5 O), In at 2.07 Å (4 O), In at 2.10 Å (5 O)", "atoms_within_3.5_Å_of_the_moving_O_xyz": "O 0.00 0.00 0.00; Ga 0.69 -0.68 1.67; In -1.95 0.70 0.00; In 1.31 -1.07 -1.24; O 2.39 -0.65 0.76; O -1.33 -0.89 2.15; O 0.64 0.90 2.69; O -0.35 -1.66 -2.50; Cl 0.32 1.53 -2.64; O -2.03 1.80 1.75; O -3.04 -0.72 -1.01; Ga -1.18 0.71 3.01; In 1.31 3.00 -0.76", "imaginary_wavenumber_cm⁻¹": 40}, "end": {"it_is": "a chloride ion", "its_anions": [{"atom": "Cl", "its_metals_(and_how_many_O_each_has)": "In at 2.59 Å (4 O), In at 2.78 Å (4 O), In at 2.89 Å (5 O)", "Bader_charge_e": -0.69}]}, "end_over_the_start_eV": {"r²SCAN": 1.02, "HSE06": 1.05, "DD-PBE0": 1.07, "HISS": 1.11, "HSE06, relaxed": 1.05}, "barrier_eV": {"r²SCAN": 1.26, "HSE06": 1.32, "DD-PBE0": 1.37, "HISS": 1.46, "HSE06, relaxed": 1.31}, "barrier's_range_across_methods": {"eV": 0.2, "percent_of_their_mean": 15}, "zero-point_change_eV": -0.04, "rates": {"100 °C": {"prefactor_THz": 90.0, "log10_of_the_rate_per_second": {"r²SCAN": -3.1, "HSE06": -3.9, "DD-PBE0": -4.5, "HISS": -5.8, "HSE06, relaxed": -3.8}, "range_in_decades": 2.7}, "250 °C": {"prefactor_THz": 84.0, "log10_of_the_rate_per_second": {"r²SCAN": 1.8, "HSE06": 1.2, "DD-PBE0": 0.8, "HISS": -0.1, "HSE06, relaxed": 1.3}, "range_in_decades": 1.9}, "400 °C": {"prefactor_THz": 82.0, "log10_of_the_rate_per_second": {"r²SCAN": 4.5, "HSE06": 4.0, "DD-PBE0": 3.7, "HISS": 3.0, "HSE06, relaxed": 4.1}, "range_in_decades": 1.5}}}], "barriers_of_the_other_hops_that_were_found,_in_r²SCAN_at_the_lower_cutoff_eV": [2.71, 2.93], "notes": ["While its hops were searched, it settled 0.31 eV under the first search's lowest form, in r²SCAN, and they start from there."]}], "note_on_the_runs": "A run of rough relaxations has up to four, with the time of all and the steps of the longest.", "run_times": ["rough r²SCAN relaxations of a search, in our DFT code, 12 runs (169 atoms): 157 to 1,858 s each on 4 vCPUs (AMD EPYC, Intel Xeon).", "rough r²SCAN bands, with their saddles and descents, in our DFT code, 26 runs (169 atoms): 165 to 9,290 s each on 4 vCPUs (AMD EPYC, Intel Xeon).", "r²SCAN saddle search and single point, in our DFT code, 2 runs (169 atoms): 308 to 518 s each on 8 vCPUs (AMD EPYC, Intel Xeon).", "single points in HSE06, DD-PBE0, HISS, with the search for lower states, in our DFT code, 4 runs (169 atoms): 40 to 53 s each on one H100.", "HSE06 saddle search and single point, in our DFT code, 2 runs (169 atoms): 35 to 47 s each on one H100.", "r²SCAN relaxation and single point, in our DFT code, 2 runs (169 atoms): 171 to 248 s each on 8 vCPUs (AMD EPYC).", "HSE06 relaxation and single point, in our DFT code, 2 runs (169 atoms): 23 to 27 s each on one H100.", "the whole cell's rough r²SCAN force constants, by finite differences, in our DFT code, 3 runs (169 atoms): 191 to 237 s each on one H100."]}